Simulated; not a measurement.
{"subject": "Segregation of Ta to the Σ7 (111) twist boundary of Cu (fcc)", "series": ["Guests at the Σ7 (111) twist boundary of Cu (fcc), in which the guest changes", "Ta at the grain boundaries of Cu (fcc), in which the boundary changes", "Ta at the Σ7 (111) twist boundary of fcc metals, in which the host changes"], "method": "Plane-wave PAW r²SCAN, at a cutoff of 450 eV, with no spin–orbit coupling, zero-point energy or entropy. The periodic cell has 273 sites and one guest for every 1.16 nm² of the boundary, 11.6 Å from its images. Its size is fixed, and its second boundary, whose atoms are held, is 14.6 Å away. The learned potential PET-MAD proposed forms at the boundary from 43 starts. r²SCAN relaxed 16 of those forms, mostly the likeliest to be lowest. The perfect crystal, in a cell of 108 sites, was searched likewise. The starts had the guest both on sites and in holes, and an atom that it replaces goes to the perfect crystal. The boundary has more symmetry than the whole cell, so some of the forms that were relaxed may be near copies. Only the lowest of any that match is listed. A guest beside a vacancy wasn't tried, and a large one may lie lower there. Relaxations ran to 0.015 eV/Å, looser than the program's default, on 4 k-points with a Gaussian smearing of 0.25 eV. Each energy is a single point on 20 k-points, at a smearing of 0.15 eV, with a search for lower electronic states, extrapolated to no smearing. In those the program solves a few k-points and interpolates to the rest, which isn't its default, and the search's trials take a coarser mesh. The other cells' meshes are about as dense. The other methods are such single points on r²SCAN's lowest structures, scaled to their own volume of Cu: PBEsol (360 eV, lengths × 0.9964) and RPBE (360 eV, lengths × 1.0269). Neighbours are an element's atoms up to 1.25 times as far as its nearest. A segregation energy is a form's energy less that of the guest's lowest form in the perfect crystal, so a negative one means that the boundary binds it. Whether the guest would dissolve or precipitate isn't tested.", "known_errors": "In our tests on 14 cases in metals, twice the area moved the lowest segregation energy by 0.04 eV on average (6% of the mean size, and at most 0.20 eV), and the change in the work of separation by 0.05 eV on average (5% of the mean size, and at most 0.39 eV). Harder searches on other potentials found a form over 0.05 eV lower, in the bulk or at the boundary, in none of 40 random cases, and on the faces in 1 of 40.", "lab_check": "This sort missed its lab check, of segregation energies in metals. Differences between guests' enthalpies in one metal were off by 0.43 eV, or 139% of their measured size. The median of three of our higher-energy boundaries stood for a polycrystal. Ours is the lowest site's energy at 0 K, while a measurement is made hot, and averages over many sites.", "clean_boundary": {"method": "r²SCAN", "crystal": "fcc", "sigma": 7, "disorientation_deg": 38.21, "energy_J_m2": 0.41, "excess_volume_A": 0.11, "work_of_separation_J_m2": 2.73, "roomiest_hole_radius_A": 1.83, "roomiest_hole_radius_in_the_bulk_A": 1.79, "repeat_in_coincidence_cells": 1, "found_by": "A search of 3,445 trials on interatomic potentials, ranked by the learned PET-MAD, varied the grains' slide, the boundary's number of atoms and its repeat, at the crystal's composition. r²SCAN relaxed the lowest candidates, and this is the lowest of those that ended soundly, or the simplest that ties with it. Another form lies within 3% of its energy."}, "in_the_perfect_crystal": [{"form": "in place of Cu", "r²SCAN": {"site_without_the_guest": {"neighbours": "12 Cu at a mean 2.53 Å", "Voronoi_volume_A3": 11.4}, "guest_to_neighbours_A": {"Cu": [2.59, 2.59, 2.59, 2.59, 2.59, 2.59, 2.59, 2.59, 2.59, 2.59, 2.59, 2.59]}, "guest_Voronoi_volume_A3": 12.3, "largest_move_of_the_host_A": 0.06, "guest_Bader_charge_e": 1.18}}], "at_the_boundary": [{"form": "in place of Cu, 1.1 Å from the plane (the roomiest site)", "r²SCAN": {"site_without_the_guest": {"neighbours": "10 Cu at a mean 2.51 Å", "Voronoi_volume_A3": 11.9}, "guest_to_neighbours_A": {"Cu": [2.43, 2.58, 2.58, 2.62, 2.63, 2.63, 2.63, 2.66, 2.66, 2.69, 2.89, 3.03]}, "guest_Voronoi_volume_A3": 13.2, "largest_move_of_the_host_A": 0.3, "guest_Bader_charge_e": 1.23, "segregation_energy_eV": -0.34}}, {"form": "in place of Cu, 1.1 Å from the plane", "r²SCAN": {"site_without_the_guest": {"neighbours": "12 Cu at a mean 2.56 Å", "Voronoi_volume_A3": 11.7}, "guest_to_neighbours_A": {"Cu": [2.5, 2.56, 2.56, 2.58, 2.59, 2.62, 2.63, 2.64, 2.64, 2.64, 2.64, 2.83]}, "guest_Voronoi_volume_A3": 12.6, "largest_move_of_the_host_A": 0.15, "guest_Bader_charge_e": 1.18, "segregation_energy_eV": -0.34}}, {"form": "in place of Cu, 1.1 Å from the plane", "r²SCAN": {"site_without_the_guest": {"neighbours": "12 Cu at a mean 2.56 Å", "Voronoi_volume_A3": 11.7}, "guest_to_neighbours_A": {"Cu": [2.51, 2.54, 2.56, 2.57, 2.59, 2.6, 2.62, 2.63, 2.64, 2.64, 2.65, 2.93, 3.07]}, "guest_Voronoi_volume_A3": 12.6, "largest_move_of_the_host_A": 0.14, "guest_Bader_charge_e": 1.18, "segregation_energy_eV": -0.33}}, {"form": "in place of Cu, 1.1 Å from the plane", "r²SCAN": {"site_without_the_guest": {"neighbours": "11 Cu at a mean 2.54 Å", "Voronoi_volume_A3": 11.8}, "guest_to_neighbours_A": {"Cu": [2.44, 2.56, 2.57, 2.61, 2.62, 2.63, 2.64, 2.64, 2.64, 2.68, 2.78, 3.02, 3.05]}, "guest_Voronoi_volume_A3": 12.9, "largest_move_of_the_host_A": 0.24, "guest_Bader_charge_e": 1.2, "segregation_energy_eV": -0.33}}, {"form": "in place of Cu, 1.1 Å from the plane", "r²SCAN": {"site_without_the_guest": {"neighbours": "11 Cu at a mean 2.54 Å", "Voronoi_volume_A3": 11.8}, "guest_to_neighbours_A": {"Cu": [2.44, 2.56, 2.59, 2.61, 2.62, 2.62, 2.63, 2.65, 2.66, 2.68, 2.83, 2.9]}, "guest_Voronoi_volume_A3": 13.0, "largest_move_of_the_host_A": 0.26, "guest_Bader_charge_e": 1.21, "segregation_energy_eV": -0.32}}, {"form": "in place of Cu, 3.1 Å from the plane (the tightest site)", "r²SCAN": {"site_without_the_guest": {"neighbours": "12 Cu at a mean 2.53 Å", "Voronoi_volume_A3": 11.4}, "guest_to_neighbours_A": {"Cu": [2.58, 2.58, 2.58, 2.58, 2.59, 2.59, 2.59, 2.59, 2.6, 2.6, 2.6, 2.6]}, "guest_Voronoi_volume_A3": 12.3, "largest_move_of_the_host_A": 0.09, "guest_Bader_charge_e": 1.17, "segregation_energy_eV": -0.17}}], "lowest_form": {"segregation_energy_eV": {"r²SCAN": -0.34, "PBEsol": -0.32, "RPBE": -0.23}, "agreement": "The methods agree on the sign. In r²SCAN, PBEsol and RPBE the boundary binds the guest. They span 0.11 eV, or 32% of the largest."}, "cohesion": {"method": "The cell is parted at the weakest cut that was found for the clean boundary (others may be as weak) by 13 Å of vacuum, with a dipole correction, and relaxed. The change in the work of separation is the guest's energy on the faces less that in its lowest form at the boundary (Rice and Wang's measure), so a positive one strengthens it and a negative one embrittles it. This is ideal brittle parting, with no plasticity, and it matters only as far as the guest gathers there. r²SCAN relaxed 2 of the potential's forms on the faces.", "lab_check": "This sort passed its lab check, of the sign of a guest's effect on cohesion in metals. Most of those measurements are loose, and the size of the change is unchecked.", "with_the_guest_in_its_lowest_form_on_or_just_under_either_face": {"form": "in place of Cu, 1.9 Å beneath the outermost plane of a face", "r²SCAN": {"site_without_the_guest": {"neighbours": "12 Cu at a mean 2.52 Å", "Voronoi_volume_A3": 11.3}, "guest_to_neighbours_A": {"Cu": [2.55, 2.55, 2.55, 2.59, 2.59, 2.59, 2.59, 2.59, 2.59, 2.66, 2.66, 2.66]}, "guest_Voronoi_volume_A3": 12.4, "largest_move_of_the_host_A": 0.19, "guest_Bader_charge_e": 1.2, "change_in_work_function_eV": -0.02, "segregation_energy_eV": -0.25}, "change_in_work_of_separation_eV_per_guest": {"r²SCAN": 0.08, "PBEsol": 0.08, "RPBE": 0.02}, "at_this_coverage": {"r²SCAN": {"J_m2": 0.01, "percent_of_the_clean_work": 0.4}}, "agreement": "In r²SCAN and PBEsol it raises the work of separation of the boundary. In RPBE the value is within 0.05 eV of zero. They span 0.06 eV, or 75% of the largest."}, "with_the_guest_left_where_that_cut_finds_it": {"form": "in place of Cu, in the outermost plane of a face", "r²SCAN": {"site_without_the_guest": {"neighbours": "9 Cu at a mean 2.52 Å"}, "guest_to_neighbours_A": {"Cu": [2.58, 2.58, 2.58, 2.58, 2.58, 2.58, 2.61, 2.61, 2.61]}, "largest_move_of_the_host_A": 0.09, "guest_Bader_charge_e": 1.05, "change_in_work_function_eV": 0.03, "segregation_energy_eV": 0.38}, "change_in_work_of_separation_eV_per_guest": {"r²SCAN": 0.72, "PBEsol": 0.71, "RPBE": 0.78}, "at_this_coverage": {"r²SCAN": {"J_m2": 0.1, "percent_of_the_clean_work": 3.6}}, "agreement": "The methods agree on the sign. In r²SCAN, PBEsol and RPBE it raises the work of this parting, which isn't the easiest. They span 0.07 eV, or 9% of the largest."}}, "structure": {"about": "The lowest form at the boundary, relaxed in r²SCAN, in Å, from the guest outwards. The boundary is normal to z.", "cell": [[10.034, 5.793, 0.0], [-10.034, 5.793, 0.0], [0.919, 1.847, 27.057]], "atoms": "Ta 0.00 0.00 0.00; Cu -0.04 -0.49 2.38; Cu -0.52 2.52 -0.15; Cu 1.97 1.67 -0.13; Cu -2.49 0.79 -0.19; Cu -1.93 -1.77 -0.21; Cu 0.49 -2.58 -0.17; Cu 2.47 -0.91 -0.16; Cu 1.45 0.25 -2.22; Cu -0.97 1.08 -2.23; Cu -0.48 -1.42 -2.23; Cu 0.48 2.02 2.00; Cu -1.85 1.26 2.04; Cu 2.34 0.39 1.99; Cu -2.43 -1.19 2.03; Cu 1.85 -2.07 1.96; Cu -0.56 -2.89 1.99; Cu 0.95 2.72 -2.22; Cu 1.91 -2.23 -2.23; Cu -2.87 -0.59 -2.24; Cu -0.51 0.99 4.18; Cu 4.27 0.73 -0.20; Cu 1.50 4.07 -0.18; Cu -2.84 3.31 -0.15; Cu 2.81 -3.35 -0.14; Cu -4.29 -0.86 -0.14; Cu -1.45 -4.16 -0.13; Cu -1.46 3.71 1.98; Cu -1.44 3.57 -2.24; Cu 3.35 1.92 -2.22; Cu -3.36 1.92 -2.22; Cu 2.79 2.88 1.99; Cu 3.83 -0.59 -2.25; Cu 1.47 -0.71 4.18; Cu -0.01 -3.90 -2.23; Cu -2.40 -3.09 -2.24; Cu 0.48 1.36 -4.29; Cu 0.95 -1.12 -4.29; Cu -1.44 -0.29 -4.29; Cu -1.03 -1.58 4.21; Cu -4.30 0.41 1.99; Cu 4.22 -1.20 2.03; Cu 1.88 1.77 4.09; Cu -2.88 0.14 4.09; Cu -0.96 4.96 -0.14; Cu -4.82 1.65 -0.12; Cu 0.88 4.59 2.03; Cu 3.86 3.33 -0.14; Cu -2.87 -3.77 2.00; Cu -3.90 -3.36 -0.15; Cu 1.45 -4.50 2.04; Cu 4.86 -1.73 -0.18; Cu 0.92 -5.09 -0.19; Cu -1.92 2.20 -4.30; Cu 2.87 0.54 -4.30; Cu -0.96 -2.78 -4.30; Cu -3.89 2.87 1.99; Cu 0.92 -3.16 4.07; Cu -0.03 3.44 4.07; Cu 4.79 1.27 2.04; Cu -2.43 2.63 4.07; Cu 3.81 0.14 4.09; Cu -4.80 -2.09 1.97; Cu 0.48 5.19 -2.24; Cu -5.24 0.26 -2.22; Cu 4.29 -3.07 -2.22; Cu -4.78 -2.22 -2.23; Cu 0.00 3.84 -4.29; Cu 3.32 -2.37 4.07; Cu 2.39 3.01 -4.29; Cu -3.82 0.54 -4.29; Cu 3.34 -1.95 -4.29; Cu -3.35 -1.95 -4.29; Cu 1.42 -3.60 -4.29; Cu -3.39 -2.37 4.06; Cu -1.47 -4.02 4.08; Cu 5.72 1.09 -2.25; Cu 0.93 0.68 6.19; Cu 2.35 4.25 4.09; Cu 0.00 -0.01 -6.35; Cu -1.46 -0.15 6.19; Cu 4.26 2.62 4.07; Cu 0.46 -1.81 6.19; Cu -4.80 1.77 4.08; Cu -0.99 2.36 6.17; Cu 6.69 0.02 -0.23; Cu -5.27 -0.71 4.07; Cu -6.69 0.02 -0.22; Cu 6.21 -1.40 -2.25; Cu 4.77 2.20 -4.30; Cu -4.31 3.02 -4.29; Cu 5.25 -0.29 -4.31; Cu -0.48 -5.26 -4.30; Cu -2.87 -4.44 -4.30; Cu 1.91 1.65 -6.35; Cu -0.48 2.47 -6.35; Cu 2.39 -0.84 -6.35; Cu -2.39 0.82 -6.35; Cu -6.21 2.03 2.01; Cu -1.91 -1.66 -6.35; Cu 0.48 -2.49 -6.35; Cu 2.87 -0.99 6.18; Cu 6.65 -0.49 2.07; Cu -1.96 -2.66 6.19; Cu -6.72 -0.48 2.07; Cu 1.40 3.16 6.15; Cu 3.32 1.50 6.15; Cu -3.37 1.51 6.15; Cu 5.69 -1.54 4.09; Cu -5.73 -1.11 -4.29; Cu -3.84 -0.98 6.15; Cu 2.36 -3.46 6.15; Cu 6.19 0.95 4.09; Cu -0.03 -4.28 6.15; Cu -7.16 -1.40 -2.24; Cu -6.22 1.36 -4.29; Cu 1.43 4.13 -6.35; Cu -4.30 -0.84 -6.35; Cu 2.86 -3.32 -6.35; Cu -2.87 3.30 -6.36; Cu 4.30 0.82 -6.36; Cu -1.43 -4.15 -6.36; Cu -0.50 4.83 6.15; Cu -2.89 3.99 6.15; Cu -7.67 1.08 -2.24; Cu 5.24 -0.16 6.16; Cu -4.78 1.64 -6.35; Cu 4.77 -1.67 -6.35; Cu 0.96 -4.97 -6.35; Cu -3.82 -3.32 -6.36; Cu 4.76 -2.64 6.15; Cu 3.80 3.99 6.14; Cu -0.03 -0.44 8.24; Cu -7.19 0.95 4.09; Cu 8.13 0.25 -2.24; Cu -5.76 0.67 6.14; Cu 0.45 2.06 8.23; Cu -1.94 1.23 8.22; Cu 1.43 0.27 -8.41; Cu -0.96 1.11 -8.41; Cu -0.48 -1.38 -8.42; Cu 2.36 0.40 8.23; Cu -2.42 -1.26 8.23; Cu 5.70 2.33 6.14; Cu 1.89 -2.08 8.23; Cu -0.51 -2.92 8.23; Cu 7.64 -1.12 -4.30; Cu -2.87 -0.55 -8.41; Cu 0.96 2.75 -8.41; Cu 1.91 -2.20 -8.42; Cu 8.11 -0.71 4.08; Cu -1.46 3.72 8.22; Cu 2.84 2.88 8.21; Cu -8.12 -0.30 -4.30; Cu -6.69 -0.01 -6.35; Cu -6.21 -2.49 -6.35; Cu 6.69 -0.01 -6.36; Cu 3.82 -0.55 -8.41; Cu -2.38 -3.04 -8.41; Cu -3.34 1.93 -8.42; Cu -1.43 3.59 -8.42; Cu 0.00 -3.86 -8.42; Cu 3.35 1.93 -8.42; Cu -4.33 0.40 8.21; Cu 9.07 0.42 1.99; Cu 4.28 -1.26 8.23; Cu 0.93 4.54 8.22; Cu 1.41 -4.57 8.21; Cu -3.85 2.88 8.22; Cu 4.75 1.22 8.21; Cu -4.80 -2.08 8.21; Cu 7.62 0.67 6.15; Cu 2.39 -4.69 -8.41; Cu -5.26 0.27 -8.41; Cu -4.78 -2.20 -8.42; Cu 4.30 -3.04 -8.42; Cu -8.15 -0.15 6.15; Cu 5.74 1.11 -8.42; Cu -0.51 0.93 10.28; Cu 1.41 -0.71 10.29; Cu -9.58 0.15 4.09; Cu -0.98 -1.55 10.30; Cu -6.24 2.05 8.22; Cu 6.21 -1.38 -8.42; Cu -1.44 -0.25 -10.47; Cu 0.48 1.39 -10.48; Cu 0.94 -1.10 -10.48; Cu 6.66 -0.44 8.22; Cu 1.87 1.78 10.29; Cu -6.72 -0.43 8.21; Cu -2.90 0.12 10.27; Cu 0.94 -3.19 10.27; Cu -0.02 3.44 10.30; Cu 2.86 0.56 -10.46; Cu -2.40 2.61 10.27; Cu -0.95 -2.76 -10.49; Cu -1.91 2.23 -10.48; Cu 3.79 0.12 10.27; Cu 3.33 -2.36 10.30; Cu 7.13 2.05 8.23; Cu -3.37 -2.36 10.30; Cu 9.08 -0.84 -6.35; Cu -7.17 -1.38 -8.42; Cu -1.48 -4.02 10.29; Cu -3.33 -1.93 -10.46; Cu 0.01 3.86 -10.46; Cu -3.83 0.56 -10.46; Cu 3.36 -1.93 -10.46; Cu 1.44 -3.56 -10.48; Cu 2.40 3.04 -10.49; Cu 2.37 4.24 10.29; Cu 4.29 2.61 10.27; Cu -4.82 1.78 10.29; Cu -5.28 -0.71 10.28; Cu -1.94 5.09 10.29; Cu 8.12 0.27 -8.42; Cu -0.49 -5.24 -10.46; Cu 5.25 -0.25 -10.47; Cu -2.87 -4.41 -10.48; Cu 0.44 5.92 10.27; Cu 5.72 -1.55 10.29; Cu -5.75 -1.10 -10.48; Cu 6.18 0.93 10.28; Cu 9.05 0.40 8.22; Cu -5.25 -3.56 -10.48; Cu -6.21 1.39 -10.48; Cu 5.74 -2.76 -10.49; Cu -1.52 -0.20 12.32; Cu 0.91 0.65 12.37; Cu 0.50 -1.81 12.37; Cu -0.02 0.04 -12.56; Cu -0.93 2.27 12.32; Cu -7.20 0.93 10.27; Cu 2.82 -0.95 12.36; Cu -9.56 -0.55 -8.41; Cu -1.86 -1.59 -12.51; Cu 2.39 -0.87 -12.49; Cu -2.45 0.88 -12.51; Cu 1.88 1.65 -12.55; Cu -0.43 2.50 -12.56; Cu -1.94 -2.64 12.39; Cu 0.48 -2.47 -12.58; Cu 3.33 1.56 12.30; Cu -3.36 1.56 12.30; Cu 1.41 3.16 12.39; Cu -3.87 -0.96 12.36; Cu -0.02 -4.23 12.30; Cu 7.63 -1.10 -10.48; Cu 2.42 -3.52 12.32; Cu 4.24 0.88 -12.51; Cu -4.30 -0.87 -12.49; Cu -8.13 -0.25 -10.47; Cu -0.53 4.84 12.36; Cu -2.85 3.98 12.37; Cu -1.46 -4.15 -12.55; Cu 2.91 -3.30 -12.56; Cu -2.87 3.32 -12.58; Cu 5.17 -0.20 12.32; Cu 0.89 -4.91 -12.51; Cu 4.83 -1.59 -12.51; Cu -3.78 -3.30 -12.56; Cu -4.80 1.65 -12.55; Cu 3.84 3.98 12.37; Cu 1.83 5.59 12.32; Cu -5.77 0.65 12.37; Cu 5.76 2.27 12.32; Cu -5.28 3.16 12.39; Cu 6.67 0.04 -12.56; Cu -6.71 0.04 -12.56; Cu -6.21 -2.47 -12.58; Cu 7.60 0.65 12.37; Cu -8.55 -1.59 -12.51; Cu 9.08 -0.87 -12.49"}, "run_times": ["relaxations with the learned potential PET-MAD, which propose the guest's sites, 3 runs (108 to 273 atoms): 130 to 347 s each on 16 vCPUs (AMD EPYC, Intel Xeon).", "r²SCAN relaxation, 4 runs (108 to 109 atoms): 95 to 391 s each on 8 vCPUs (AMD EPYC).", "r²SCAN single point, with a search for lower electronic states, in the DFT code, 2 runs (108 atoms): 354 to 634 s each on 16 vCPUs (AMD EPYC).", "PBEsol stresses of the perfect crystal, for its lattice, in the DFT code (1 atoms): 4 s on 16 vCPUs (AMD EPYC).", "PBEsol single point, with a search for lower electronic states, in the DFT code, 2 runs (108 atoms): 319 to 618 s each on 8 vCPUs (AMD EPYC).", "RPBE stresses of the perfect crystal, for its lattice, in the DFT code (1 atoms): 5 s on 16 vCPUs (AMD EPYC).", "RPBE single point, with a search for lower electronic states, in the DFT code, 2 runs (108 atoms): 466 to 627 s each on 8 vCPUs (AMD EPYC).", "r²SCAN relaxation, 8 runs (273 atoms): 365 to 1,087 s each on 32 vCPUs (AMD EPYC, Intel Xeon).", "r²SCAN relaxation, 13 runs (273 atoms): 20 to 44 s each on one H100.", "r²SCAN single point, with a search for lower electronic states, in the DFT code (273 atoms): 1,447 s on 32 vCPUs (Intel Xeon).", "r²SCAN single point, with a search for lower electronic states, in the DFT code, 10 runs (273 atoms): 61 to 104 s each on one H100.", "PBEsol single point, with a search for lower electronic states, in the DFT code, 3 runs (273 atoms): 48 to 74 s each on one H100.", "PBEsol single point, with a search for lower electronic states, in the DFT code, 2 runs (273 atoms): 43 to 69 s each on one H200.", "RPBE single point, with a search for lower electronic states, in the DFT code, 3 runs (273 atoms): 53 to 71 s each on one H100.", "RPBE single point, with a search for lower electronic states, in the DFT code, 2 runs (273 atoms): 49 to 71 s each on one H200.", "r²SCAN relaxation (273 atoms): 20 s on one H200.", "r²SCAN single point, with a search for lower electronic states, in the DFT code (273 atoms): 140 s on one H200."]}